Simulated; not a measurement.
{"series": "Adsorption of RuO4 on metals with adsorbed O", "what_changes": "the metal, with its usual cover of O", "about": "These values are gathered from the members' own records, and the series may have further members that aren't given here. A pair of members is compared in the methods that have both. The methods disagree on it if two put it in opposite orders, each by more than any stated margin, and it's otherwise too close to tell if one is within that margin. Signs are counted likewise. A percentage is null where the mean size is within the margin. Agreement between methods doesn't show that they're right.", "quantities": [{"quantity": "adsorption energy, in eV", "methods_and_checks": ["Plane-wave PAW DFT, with one adsorbate in a periodic slab's cell. A learned potential proposed the poses, r²SCAN+rVV10 relaxed the best, and the other functionals took its lowest structure, which they relaxed again on metals and left as it was elsewhere, so another form may be lower in them. Each value is for the lowest structure found in which the adsorbate stays whole, counted from the clean slab and the free adsorbate, and is negative for binding. A member that reacted in every start, or in effect in its lowest structure, is missing. Reactions weren't searched for and no barrier was calculated, so a member with no remark on a lower product may be only metastable too. Members can also differ in their cell, as each one's coverage shows, and unlike surfaces in their slab's thickness and in how fully they're ended."], "members": [{"member": "Mo(110), with half a layer of O in threefold hollows (2×1)", "note": "0.9 per nm²; O bonded to the surface's Mo at 2.05 Å, with 3 Ru–O bonds much stretched, with 2 Mo–O bonds of the slab opened; the search also met a lower product of a reaction, at -6.89 eV in r²SCAN+rVV10; its class is unchecked against measurements; its own record has a doubt", "r²SCAN+rVV10": -6.68, "rev-vdW-DF2": -5.82}, {"member": "Ru(0001), with a quarter layer of O in hcp hollows (2×2)", "note": "1.0 per nm²; O bonded to the surface's Ru at 2.08 Å, with 2 Ru–O bonds much stretched; the search also met a lower product of a reaction, at -4.76 eV in r²SCAN+rVV10; its class is unchecked against measurements; its own record has a doubt", "r²SCAN+rVV10": -3.77, "rev-vdW-DF2": -3.13, "vdW-DF2": -2.46}, {"member": "W(110), with half a layer of O in threefold hollows (2×1)", "note": "0.9 per nm²; O bonded to the surface's W at 2.06 Å, with 3 Ru–O bonds much stretched, with 2 W–O bonds of the slab opened; the search also met a lower product of a reaction, at -10.00 eV in r²SCAN+rVV10; its class is unchecked against measurements; its own record has a doubt", "r²SCAN+rVV10": -7.4, "rev-vdW-DF2": -6.5}, {"member": "Ir(111), with a quarter layer of O in fcc hollows (2×2)", "note": "1.0 per nm²; O bonded to the surface's Ir at 1.96 Å, with 2 Ir–O bonds of the slab opened; its class is unchecked against measurements", "r²SCAN+rVV10": -2.5, "rev-vdW-DF2": -2.0, "vdW-DF2": -1.42}], "agreement": {"margin": 0.05, "all methods": {"on_each_member's_sign": {"agree": 4, "disagree": 0}, "on_each_pair's_order": {"agree": 6, "disagree": 0}}, "rev-vdW-DF2 against r²SCAN+rVV10": {"on_each_member's_sign": {"agree": 4, "disagree": 0}, "on_each_pair's_order": {"agree": 6, "disagree": 0}, "mean_difference": 0.725, "mean_absolute_difference_as_percent_of_the_mean_size": 14.3, "mean_absolute_difference_in_changes_between_members_as_percent_of_their_mean_size": 8.1}, "vdW-DF2 against r²SCAN+rVV10": {"on_each_member's_sign": {"agree": 2, "disagree": 0}, "on_each_pair's_order": {"agree": 1, "disagree": 0}, "mean_difference": 1.2, "mean_absolute_difference_as_percent_of_the_mean_size": 38.1, "mean_absolute_difference_in_changes_between_members_as_percent_of_their_mean_size": 18.1}}}]}